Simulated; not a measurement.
{"reaction": "HfCl4 + Si(OH)3(Si(OH)3) → Hf(Si(OH)3)Cl3 + SiCl(OH)3", "site": "Si(OH)3(Si(OH)3) stands for an oxygen vacancy, which is an Si–Si bond. The surface is silica.", "what": "Exchange. It breaks Hf–Cl and Si–Si, and makes Hf–Si and Si–Cl.", "about": "In area-selective deposition, unwanted growth often starts at a few sites or flaws of the surface that should stay bare. This is one first reaction at such a site, of a precursor, a fragment of one, an inhibitor, a co-reactant or a by-product. The second reactant is a small molecule that stands for one site of a surface, and its other groups only cap the bonds that would go on into the solid. It's free in the gas, so it lacks the solid's stiffness, crowding and neighbouring sites, and a cap that bends round and binds can set a value or a trend. Each molecule is taken as a monomer, though some dimerise, as many of Al's do. The entropies and rates are those of two free molecules, so they don't give a chance of sticking to a surface. The reaction was listed by rule, so the same pair may react faster in another way, and its molecules may never have been made. A complex may be held by a cap, and needn't be the lowest. Formulas show which atoms were joined at the start, and no multiple bonds.", "method": {"program": "PySCF 2.15.1, in Gaussian basis sets with density fitting. Elements beyond Kr have scalar-relativistic core potentials, and lighter ones no relativity.", "search": "The learned potential OrbMol-v2 searched each molecule's shapes, conformers and spins. It sought the path from random guesses with the bonds half made, and by drawing the free molecules together, and followed each saddle down on both sides. Isomers of one complex are taken to interconvert freely.", "structures": "The lowest few forms of each molecule and the lowest path's saddles were relaxed in ωB97X-D3(BJ), in def2-TZVP with def2-SVP on C and H. So were that path's intermediates, and the reactants' complex and the deepest one where the potential binds them by over 34 kJ/mol, in one whole spin. That functional also gave the harmonic vibrations (by finite differences), the dipoles, the Mayer bond orders and the Hirshfeld charges, whose free atoms are spherical, spin-restricted Hartree–Fock ones.", "energies": "Single points on those structures in def2-TZVPD, with no counterpoise correction. ωB97M-V is the main method, and each molecule has the spin that is lowest in it. Open shells are unrestricted, and so is a singlet saddle, pair's complex or molecule with a partly filled d shell, where ωB97X-D3(BJ) finds that lower. Those states were tested for stability only in that functional, from which the others start. The d⁰ molecules of Cr, Ru and Os were tested too, unless a doubt says otherwise, but are taken as open shells only where all four functionals prefer that by 8 kJ/mol or more, since exact exchange favours it. Other singlet molecules are restricted and untested. r²SCAN has no exact exchange, and usually puts barriers too low. Spin–orbit coupling is left out, but for the levels of free O, OH and halogen atoms, which are from separate first-order PBE0 runs in our DFT code.", "CCSD(T)": "On restricted Hartree–Fock orbitals with a frozen core, in def2-TZVPP, plus MP2's change on going to def2-QZVPP. It isn't extrapolated to a complete basis. Transition metals' outer s and p shells, and the d shells of Ga to Br and In to I, are correlated in these valence bases with no counterpoise correction, which overbinds their saddles and complexes (by up to 26 kJ/mol, or 39%, in a few tests in MP2).", "thermal_terms": "Ideal gases at 1 bar, of rigid rotors with unscaled harmonic vibrations, each in one conformer. The entropy of modes under about 100 cm⁻¹ is damped by Grimme's formula. All the methods share these terms.", "rates": "Transition-state theory from the free reactants over each saddle, with Eckart's tunnelling. That is in series with their meeting, as hard spheres 5 Å across, and with the products' parting, by detailed balance with such a meeting (or for a single product, with its falling apart at kT/h). They're forward rates, in the limit of high pressure, with any complex in a steady state. An error of 10 kJ/mol changes one eightfold at 300 °C. The shared entropies' error can be tenfold too, and isn't in the spread."}, "known_errors": ["Against measurements on small molecules, ωB97M-V missed three of our five marks. Its reaction enthalpies are off by 7 kJ/mol on average (8%) in 27 cases with no transition metal, which passed, and by 20 (24%) in 14 with one, which missed. Its 16 rates of abstraction are off threefold on average, which passed. Its 12 other rates are off twentyfold, and their changes between like cases by 106%, which missed. The worst are its only two of transition metals: Ti(NMe2)4 with NH3 is ten million times too slow, for no known reason, and Fe(CO)4 with H2, which changes spin, 20,000 times too fast. Its 20 activation energies are off by 7 kJ/mol (42%), which missed. In that order CCSD(T), which lacks that Ti case, is off by 6%, 16%, elevenfold, eightfold and 21%. Four more cases have no calculated rate. Nearly all the rates are of silanes and germanes, and none is of Mo, W, Ru, Rh or Ir, nor of an exchange between centres, a silylation, an addition to an oxo or a transfer of O.", "In 47 random cases with a rate, most of them small, a separate search from other random starts gave one over ten times higher in 1 (2%), by 300,000 times, and over ten times lower in 2.", "DFT refines only the potential's lowest saddle for a stage, unless that fails. ", "No site's model was checked against a measurement on a surface. So a small difference between two sites may be chance."], "molecules": {"HfCl4": {"spin": "singlet", "reacting_bonds": ["Hf–Cl 2.31 Å, order 1.17"], "charges_e": ["Hf +0.66"], "dipole_D": 0.0, "symmetry_number": 12}, "Si(OH)3(Si(OH)3)": {"spin": "singlet", "reacting_bonds": ["Si–Si 2.32 Å, order 0.88"], "charges_e": ["Si +0.42"], "dipole_D": 0.12, "symmetry_number": 2}, "Hf(Si(OH)3)Cl3": {"spin": "singlet", "reacting_bonds": ["Hf–Si 2.63 Å, order 0.88"], "charges_e": ["Hf +0.56"], "dipole_D": 4.19, "symmetry_number": 1}, "SiCl(OH)3": {"spin": "singlet", "reacting_bonds": ["Si–Cl 2.06 Å, order 1.13"], "charges_e": ["Si +0.52"], "dipole_D": 0.68, "symmetry_number": 3}}, "paths": [{"whole_spin": "singlet", "tries": 704, "path": "The lowest that one search found. A lower one may exist.", "another_search": "Those tries were in two searches, and the other's path is 0.2 powers of ten slower at 300 °C in ωB97M-V.", "stages": [{"saddle_between": "the reactants' complex and the products' complex, by descents in DFT", "imaginary_mode_cm-1": "37i", "parting": ["Hf–Cl 3.26 Å, order 0.11", "Si–Si 3.26 Å, order 0.09"], "forming": ["Hf–Si 2.65 Å, order 0.83", "Si–Cl 2.04 Å, order 1.17"], "other_bonds_between_the_two": ["Hf–O 2.28 Å, order 0.36", "Hf–O 2.28 Å, order 0.36"], "charge_on_the_first_reactants_atoms_e": -0.27, "structure_Å": "Hf 0.00 0.00 0.00; Cl 0.59 1.41 1.79; Cl -0.25 0.89 -2.18; Cl 2.25 -0.81 -0.39; Cl 0.57 -2.26 2.28; O -2.07 0.93 0.22; H -2.65 1.31 -0.45; Si -2.34 -0.49 1.15; O -3.66 -1.14 0.42; H -3.74 -2.10 0.52; O -2.78 -0.11 2.68; H -2.08 0.29 3.21; Si -0.46 -3.11 0.75; O -0.34 -2.16 -0.63; H 0.38 -2.43 -1.22; O 0.29 -4.51 0.39; H 1.21 -4.63 0.65; O -2.01 -3.47 1.06; H -2.18 -4.37 1.34"}], "lowest_complexes_found": [{"what": "the reactants' complex", "parting": ["Hf–Cl 2.47 Å, order 0.73", "Si–Si 2.32 Å, order 0.89"], "forming": ["Hf–Si 3.51 Å, order 0.00", "Si–Cl 3.15 Å, order 0.09"], "other_bonds_between_the_two": ["Hf–O 2.30 Å, order 0.36", "Hf–O 2.29 Å, order 0.36"], "charge_on_the_first_reactants_atoms_e": -0.31}, {"what": "an intermediate that of the reacting bonds has only the old Si–Si and the new Si–Cl, off the path that was found", "parting": ["Hf–Cl 4.85 Å, order 0.00", "Si–Si 2.30 Å, order 0.91"], "forming": ["Hf–Si 3.51 Å, order 0.00", "Si–Cl 2.19 Å, order 0.92"], "other_bonds_between_the_two": ["Hf–O 2.29 Å, order 0.36", "Hf–O 2.16 Å, order 0.57", "Hf–O 2.23 Å, order 0.42"], "charge_on_the_first_reactants_atoms_e": -0.28}]}], "rates": {"°C": [100, 200, 300, 400], "log10_rate_constant_cm3_per_molecule_and_s": {"ωB97M-V": [-23.0, -21.5, -20.6, -19.9], "PW6B95-D3(BJ)": [-22.8, -21.4, -20.4, -19.7], "PBE0-D3(BJ)": [-24.6, -22.8, -21.6, -20.7], "r²SCAN-D4": [-25.0, -23.1, -21.9, -21.0], "range": [2.2, 1.7, 1.5, 1.3]}, "ωB97M-V_log10_chance_per_collision": [-13.3, -11.9, -11.0, -10.3], "ωB97M-V_limited_at_300_°C_by": "a saddle", "ωB97M-V_tunnelling_factor_at_the_highest_saddle": [1.0, 1.0, 1.0, 1.0]}, "doubts": ["Some of these results are doubtful; see the notes after them."], "notes_on_the_results": {"doubts": ["The pair has a bound form at -139 kJ/mol in ωB97M-V, far under both the free reactants and the products. Unless only a cap holds that, the molecule may stay on the site instead, or react in another way.", "In the product the new group has bent back and binds the metal again (Hf–O 2.21 Å, order 0.41), which lowers its enthalpy and entropy. A surface may not allow that, unless it's by a neighbouring group of the site itself.", "The highest saddle is also held by another of the model's groups (Hf–O 2.28 Å, order 0.36; Hf–O 2.28 Å, order 0.36). Unless that is a neighbouring group of the site itself, a surface may not offer it, so the saddle may lie too low.", "DFT didn't confirm the potential's lowest saddle for a stage of the singlet path, so the one given is from its next, which was up to 39 kJ/mol higher.", "So once collisions have cooled it the pair can be held there, and the products may come far more slowly than this rate, which counts only free reactants."]}, "run_times": ["search over shapes, conformers and spins, with the learned potential OrbMol-v2, 4 runs (5 to 14 atoms): 17 to 56 s each on 4 vCPUs (AMD EPYC).", "ωB97X-D3(BJ) relaxations and vibrations, and single points in four functionals, in PySCF, 3 runs (5 to 14 atoms): 154 to 511 s each on 8 vCPUs (AMD EPYC).", "ωB97X-D3(BJ) relaxations and vibrations, and single points in four functionals, in PySCF (11 atoms): 788 s on 16 vCPUs (AMD EPYC).", "search for a reaction's path, with the learned potential OrbMol-v2, 2 runs (19 atoms): 1,948 to 2,064 s each on 16 vCPUs (AMD EPYC).", "ωB97X-D3(BJ) saddle search and vibrations, and single points in four functionals, in PySCF, 3 runs (19 atoms): 8,780 to 24,993 s each on 32 vCPUs (AMD EPYC).", "ωB97X-D3(BJ) relaxation of a complex, its vibrations, and single points in four functionals, in PySCF, 3 runs (19 atoms): 1,863 to 2,696 s each on 32 vCPUs (AMD EPYC).", "CCSD(T) in a triple-zeta basis, and MP2 in that and a quadruple-zeta one, in PySCF, 2 runs (5 to 8 atoms): 256 to 360 s each on 8 vCPUs (AMD EPYC).", "CCSD(T) in a triple-zeta basis, and MP2 in that and a quadruple-zeta one, in PySCF, 2 runs (11 to 14 atoms): 1,543 to 3,086 s each on 16 vCPUs (AMD EPYC)."]}